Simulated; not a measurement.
{"property": "migration barrier, by several methods", "host": "Si", "host_structure": "diamond-cubic", "defect": "interstitial Hf", "charge": 1, "unpaired_electrons": 3, "definition": "The highest point of the lowest path that was found on which the guest can travel without end in at least one direction, counted from the defect's lowest form (a form is a relaxed local minimum), at a fixed charge and spin. As for diffusion in equilibrium, the path needn't pass through that form, though a guest that starts there has to get out of it first. The guest may take a host atom's site while that atom stays beside it (within 3.3 Å for the lowest form, unless the path has a lower one, and about 4.7 Å on the way, or 0.3 Å more in the larger cell). It leaves out the energy to form the defect, and any trapping at others. That path is r²SCAN's, for travel in all three dimensions. A rough first look in r²SCAN tried the charges +2, +1 and 0. This one was taken as the lowest of those over part of the gap. It needn't be the stable one at a given Fermi level.", "in_every_method": "The structures are r²SCAN's, in fixed supercells on the host's r²SCAN lattice, and the other methods' values are at those. A method shares the doubts of those that it builds on. There is no zero-point, thermal or spin–orbit term, and the two functionals have no added dispersion term. The number of unpaired electrons is held. A charged cell has a uniform background, and no correction, which would nearly cancel in a barrier.", "check_against_measurements": "The measured barriers were of guests and vacancies, mostly in silicon, all under 2.1 eV, and none of a halogen. RPA+ and CCSD(T) came no nearer than r²SCAN. The search can miss a lower form or path, which no later method would mend, and a measured barrier can include trapping or be along a harder direction.", "methods": [{"method": "r²SCAN", "program": "dft", "how": "Plane-wave PAW DFT, on the host's r²SCAN lattice, with the supercell fixed and all atoms free. Forms were relaxed from many starts and joined by climbing-image elastic bands, in r²SCAN at 420 eV, in 64 sites with 2×2×2 k-points. The search then went on from its low forms and hops in 216 sites with one mean-value k-point. In all it took 69 relaxations and 35 bands in r²SCAN. r²SCAN's barrier is from single points on the deciding structures, at 520 eV with 2×2×2 k-points. Those runs were made earlier, and aren't among the times below.", "known_error": "It missed 20 measured barriers in covalent semiconductors by 0.11 eV on average (at worst 0.75 too low).", "doubts": ["Some of these results are doubtful; see the notes after them."], "barrier_eV": 2.47, "notes_on_the_results": {"doubts": ["If the spin changes on the way, to 1 unpaired electrons, the barrier in r²SCAN could be as low as 2.18 eV. The crossing between the spins wasn't calculated.", "If the spin changes on the way, to 1 unpaired electrons, the barrier in HSE06 could be as low as 2.21 eV. The crossing between the spins wasn't calculated. That was in the earlier runs, in which HSE06 also relaxed the structures."]}}, {"method": "HSE06", "program": "dft", "how": "r²SCAN's value, plus the change from r²SCAN to HSE06 in self-consistent single points, in 64 sites at 520 eV with 2×2×2 k-points.", "known_error": "It missed 20 measured barriers in covalent semiconductors by 0.14 eV on average (at worst 0.76 too low).", "barrier_eV": 2.56}, {"method": "RPA+ on r²SCAN's orbitals", "program": "dft", "how": "r²SCAN's value, plus the change from r²SCAN to exact exchange with random-phase correlation and a local short-range correction, evaluated once on r²SCAN's orbitals. That is for the whole cell of 64 sites at 500 eV, without the cores' correlation, at the one k-point (½, ½, 0).", "known_error": "It missed 19 measured barriers in covalent semiconductors by 0.11 eV on average (at worst 0.78 too low). Another k-point moved its change by up to 0.24 eV in a test with a small gap, and by 0.03 or less in four others.", "barrier_eV": 2.56, "each_run_with_its_scf": ["9.8 minutes on 32 vCPUs, with 17 GiB", "9.6 minutes on 32 vCPUs, with 17 GiB"]}, {"method": "RPA+ on HSE06's orbitals", "program": "dft", "how": "HSE06's value, plus the change from HSE06 to exact exchange with random-phase correlation and a local short-range correction, evaluated once on HSE06's orbitals. That is for the whole cell of 64 sites at 500 eV, without the cores' correlation, at the one k-point (½, ½, 0).", "known_error": "It missed 20 measured barriers in covalent semiconductors by 0.11 eV on average (at worst 0.77 too low). Other k-points moved its change by up to 0.05 eV in five hops in Si and Ge.", "doubts": ["Some of these results are doubtful; see the notes after them."], "barrier_eV": 2.56, "each_run_with_its_scf": ["13.3 minutes on 32 vCPUs, with 25 GiB", "10.5 minutes on 32 vCPUs, with 25 GiB"], "notes_on_the_results": {"doubts": ["The program warned of gap_may_close, as given below."]}}, {"method": "CCSD(T) embedded in RPA+", "program": "dft", "how": "The value in RPA+ on HSE06's orbitals, plus the change when coupled cluster with singles, doubles and perturbative triples replaces it for a region around the defect, in the same cell and at the same k-point. It keeps about 8 to 11 virtual natural orbitals for each occupied one, with an MP2 correction for more. The rest of the crystal stays in RPA+.", "known_error": "It missed 20 measured barriers in covalent semiconductors by 0.11 eV on average (at worst 0.73 too low). A larger region or more virtual orbitals moved it by up to 0.03 eV in five simple closed-shell hops.", "why_null": "It wasn't run, since a region of whole shells, with all the nearest neighbours of the atoms that change, would have over about 33 occupied orbitals, the limit that was set for these machines' memory.", "barrier_eV": null}], "warnings_in_those_runs": {"gap_may_close": "In an SCF for embedding: The band gap may be spurious or overestimated because this calculation uses exact exchange with too few k-points."}, "structures": {"about": "r²SCAN's places in the smaller cell, in Å, of the atoms near the change, at the minimum and then at the saddle, where like atoms are paired by nearness. The saddle needn't lie beside the minimum, so the arrows needn't show a single hop, and an atom's periodic image may be nearer to the guest than the place that is shown.", "unit_cell_ang": [[5.444, 0.0, 0.0], [0.0, 5.444, 0.0], [0.0, 0.0, 5.444]], "supercell_ang": [[0.0, -10.888, 0.0], [-10.888, 0.0, 0.0], [0.0, 0.0, -10.888]], "atoms": ["Hf 0.00 0.00 0.00 → 0.68 -0.68 -0.67", "Si 1.45 1.45 -1.45 → 1.47 1.59 -1.44", "Si -1.45 -1.45 -1.45 → -1.59 -1.47 -1.44", "Si -1.45 1.45 1.46 → -1.29 1.29 1.30", "Si 1.45 -1.45 1.45 → 1.46 -1.46 1.60", "Si 0.00 0.00 -2.79 → -0.10 0.10 -2.94", "Si 2.80 0.00 0.00 → 2.96 0.11 0.10", "Si 0.00 -2.79 0.01 → -0.11 -2.96 0.10", "Si -2.80 0.00 0.00 → -2.75 -0.02 -0.01", "Si 0.00 2.80 0.00 → 0.02 2.75 -0.01", "Si 0.00 0.00 2.80 → 0.02 -0.02 2.76"]}, "run_times": ["r²SCAN single point, in the DFT code, 2 runs (65 atoms): 30 to 35 s each on 16 vCPUs (AMD EPYC).", "HSE06 single point, in the DFT code, 2 runs (65 atoms): 176 to 229 s each on 16 vCPUs (AMD EPYC).", "RPA+ single point on r²SCAN's orbitals, in the DFT code, 2 runs (65 atoms): 576 to 592 s each on 32 vCPUs (AMD EPYC).", "RPA+ single point on HSE06's orbitals, in the DFT code, 2 runs (65 atoms): 632 to 800 s each on 32 vCPUs (AMD EPYC)."]}